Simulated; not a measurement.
{"property": "nucleation of a metal on a surface: a small cluster, flat against heaped", "metal": "Mo", "atoms": 5, "substrate": "bare C54-TiSi₂(001)", "series": ["Mo clusters on bare C54-TiSi₂(001), by the number of atoms", "Clusters of 5 atoms on bare C54-TiSi₂(001), by the metal", "Clusters of 5 Mo atoms, by the substrate"], "slab": "The slab was cut from the bulk crystal, with 4 atomic layers. The lowest 2 are held at the bulk's places. Its cell has 96 atoms. This four-layer slab takes a slight (2×1) distortion, which is calculated and not a measured one. This clean face is only metastable. ", "method": "Plane-wave PAW DFT, with a dipole correction, a 3×3 k-mesh and 0.15 eV of Gaussian smearing, from which the energies are extrapolated to none. r²SCAN+rVV10 (cutoff 450 eV) chose the structures. RPBE (420 eV) and PBEsol (420 eV) relaxed those again wherever they give a value, with no wider search. All are on r²SCAN+rVV10's lattice. In the DFT code each final energy had a search for lower electronic states with collinear spins, which doesn't try every magnetic order. There is no spin–orbit, zero-point or thermal term, and no vibrations were calculated. The free atom is in each method's lowest state, which needn't be the real atom's.", "search": "The learned potentials PET-MAD-S v1.6.0 and PET-OMat-S v1.0.0 (with D3) and a third one relaxed 470 random, grown and altered starts, and any that split or came within 4.3 Å of its periodic image was dropped. r²SCAN+rVV10 at 450 eV on a 2×2 k-mesh shifted off Γ began to relax 22 of their low structures, and went on with 5, of which 3 had the full settings. A potential also chose some of the relaxations' steps, but every structure here ends on DFT's own forces (at most 0.06 eV/Å, or 0.08 in the other relaxed methods).", "definitions": "A cluster is heaped if an atom sits on top of others, or stands over 1.2 Å above one and clearly further from the slab, so an upright one counts. Any other is called flat, and can be tilted, puckered or even three-dimensional. Either may be a saddle. One under which a bond of the slab has parted counts apart, as reacted. Reactions, alloying and defects weren't searched for. But for their difference, the energies are of the lower of flat and heaped, and a positive binding is a gain.", "known_errors": "This method missed our own marks against measurements. In r²SCAN+rVV10, dimers' binding on metals had a median error of 47% (0.09 eV; always guessing the measured median gives 34%), too strong in 6 of 14, with the right sign in 10 of 11 changes over 0.1 eV. Lone atoms' binding, nearly all on metals, had a median error of 26% (0.53 eV; always guessing the measured median gives 15%), too strong in 21 of 26, with the right sign in 48 of 62 changes over 0.1 eV. Whether the flat cluster of six is the lower gave the observed wetting in 50 of 59 pairs, and wrongly said 'wets' in 9 and 'does not wet' in 0, while guessing that metals alone are wetted gets 50. No nitride, silica or passivated face was among these. A search of twice the effort from another seed, on 25 random pairs of this sort, ended over 0.1 eV lower for 8 of 129 structures and as much higher for 1 (by at most 1.2 eV, or 11% of that one's binding against free atoms). It found 6 forms that the first hadn't, and missed 3. With a denser mesh (and a metal one layer thicker) or a wider sheet, the binding per atom of 12 clusters of four against free atoms moved by at most 0.09 eV (2%). Heaped less flat moved by at most 0.11 eV (10% of its mean size), but for one case whose new search missed the lowest heap, by 2.0 eV.", "doubts": ["Some of these results are doubtful; see the notes after them."], "energies_eV": {"heaped less flat, for the whole cluster (positive if flat is lower)": {"r²SCAN+rVV10": -0.14, "RPBE": -0.39, "PBEsol": -0.29}, "binding per atom, against lone adatoms": {"r²SCAN+rVV10": 0.84, "RPBE": 0.79, "PBEsol": 0.88}, "binding of the last atom, against a lone adatom": {"r²SCAN+rVV10": 0.78, "RPBE": 0.81, "PBEsol": 0.89}, "energy per atom over the bulk metal": {"r²SCAN+rVV10": 1.27, "RPBE": 1.06, "PBEsol": 1.21}, "binding per atom, against free atoms": {"r²SCAN+rVV10": 4.71, "RPBE": 4.6, "PBEsol": 5.91}, "binding against two clusters, of 3 and 2 atoms": {"r²SCAN+rVV10": 1.79, "RPBE": 1.64, "PBEsol": 1.81}}, "agreement_on_the_sign": {"heaped less flat, for the whole cluster (positive if flat is lower)": "all 3 methods agree", "binding per atom, against lone adatoms": "all 3 methods agree"}, "reacted_over_the_lowest_intact_in_r²SCAN+rVV10_eV": -1.39, "structures_in_r²SCAN+rVV10": {"surface_cell_ang": [[12.55, 0.0], [-1.76, 12.49]], "flat": {"shape": "planar", "raised_atoms": 0, "distances_between_neighbours_ang": [2.43, 2.45, 2.53, 2.55, 2.77, 3.16, 3.16], "each_atom's_nearest_in_the_slab_ang": ["Si 2.45, Si 2.64, Ti 2.71", "Si 2.37, Ti 2.39, Si 2.51, Si 2.66", "Si 2.46, Si 2.52, Ti 2.55", "Si 2.43, Ti 2.58, Si 2.58", "Si 2.39, Si 2.68, Ti 2.70"], "heights_over_the_clean_slab's_highest_atom_but_H_ang": [1.89, 1.39, 1.75, 1.85, 1.91], "largest_move_of_a_slab_atom_but_H_ang": 0.51, "bader_charge_e": -0.51, "atoms'_Hirshfeld_moments_muB": [0.2, 0.7, 0.0, 0.2, 0.0], "moment_of_the_cell_muB": 1.3, "work_function_eV": 4.01, "binding_within_the_cluster_lifted_off_and_frozen_eV": 8.17, "binding_of_that_frozen_cluster_to_the_slab_eV": 15.26, "distance_to_its_periodic_image_ang": 7.5, "atoms_from_its_middle_ang": ["Mo 0.02 -1.08 0.13", "Mo -2.69 -1.44 -0.37", "Mo -1.05 1.24 -0.01", "Mo 2.38 -0.51 0.09", "Mo 1.33 1.79 0.15"], "nearest_slab_atoms_ang": ["Si -3.60 -3.02 -1.89", "Ti -1.42 -0.28 -2.03", "Si 0.32 1.66 -2.01", "Si 1.21 -0.91 -2.00", "Si -4.17 0.29 -1.41", "Si -2.48 2.37 -1.74", "Ti 3.00 1.07 -1.85", "Si 3.96 -1.61 -1.64", "Si -0.82 -2.85 -1.64", "Si 2.19 3.61 -1.61"]}, "heaped": {"shape": "three-dimensional", "raised_atoms": 1, "distances_between_neighbours_ang": [2.42, 2.42, 2.45, 2.45, 2.73, 2.73, 2.88, 2.88], "each_atom's_nearest_in_the_slab_ang": ["Si 2.43, Si 2.53, Ti 2.57", "Si 2.42, Si 2.51, Ti 2.57", "Si 2.42, Si 2.51, Ti 2.57", "Si 2.43, Si 2.53, Ti 2.57", "Si 3.68"], "heights_over_the_clean_slab's_highest_atom_but_H_ang": [1.85, 1.81, 1.81, 1.85, 3.24], "largest_move_of_a_slab_atom_but_H_ang": 0.37, "bader_charge_e": -0.46, "atoms'_Hirshfeld_moments_muB": [0.0, 0.0, 0.0, 0.0, 0.0], "moment_of_the_cell_muB": 0.0, "work_function_eV": 3.7, "binding_within_the_cluster_lifted_off_and_frozen_eV": 8.56, "binding_of_that_frozen_cluster_to_the_slab_eV": 15.01, "distance_to_its_periodic_image_ang": 9.2, "atoms_from_its_middle_ang": ["Mo -1.77 0.89 -0.26", "Mo 0.80 1.82 -0.30", "Mo -0.80 -1.82 -0.30", "Mo 1.77 -0.89 -0.26", "Mo 0.00 0.00 1.13"], "nearest_slab_atoms_ang": ["Si -0.47 1.28 -2.28", "Si 0.47 -1.28 -2.28", "Si 1.39 3.50 -2.07", "Si -1.39 -3.50 -2.07", "Si -3.24 1.93 -2.04", "Si 3.23 -1.94 -2.04", "Ti -2.19 -0.77 -2.18", "Ti 2.19 0.77 -2.18"]}, "reacted": {"shape": "three-dimensional", "distances_between_neighbours_ang": [2.35, 2.43, 2.44, 2.61, 2.67, 2.75, 3.01], "each_atom's_nearest_in_the_slab_ang": ["Si 2.49, Si 2.52, Si 2.66, Si 2.66, Ti 2.67, Ti 2.68", "Si 2.45, Si 2.45", "Ti 2.67, Si 2.81", "Si 2.41, Si 2.50, Ti 2.75", "Ti 2.51, Si 2.56, Si 2.67"], "heights_over_the_clean_slab's_highest_atom_but_H_ang": [-0.08, 1.85, 2.17, 1.85, 1.88], "slab_bonds_parted": {"Si–Si": 4, "Si–Ti": 4}, "largest_move_of_a_slab_atom_but_H_ang": 2.08, "bader_charge_e": -0.43, "atoms'_Hirshfeld_moments_muB": [0.0, 0.5, 0.1, 0.3, 0.0], "moment_of_the_cell_muB": 1.3, "work_function_eV": 3.89, "distance_to_its_periodic_image_ang": 9.3, "atoms_from_its_middle_ang": ["Mo 0.09 -1.91 -1.62", "Mo -1.64 1.51 0.32", "Mo -0.77 -0.75 0.63", "Mo 0.77 1.82 0.32", "Mo 1.56 -0.67 0.35"], "nearest_slab_atoms_ang": ["Si -0.29 0.87 -1.62", "Si -3.15 1.82 -1.59", "Si -1.27 -3.93 -1.09", "Si 1.58 3.38 -1.47", "Ti 2.34 0.66 -1.63", "Si 1.10 -2.75 -3.76", "Si 4.09 -0.94 0.04", "Si -1.61 -2.13 -3.66", "Si 2.75 -1.96 -1.66", "Ti 1.45 -4.20 -1.55", "Ti -2.36 -0.81 -1.51", "Ti 0.19 -0.13 -3.80", "Ti -1.17 3.70 -1.51"]}}, "lone_adatom": {"binding_against_the_free_atom_eV": {"r²SCAN+rVV10": 3.87, "RPBE": 3.81, "PBEsol": 5.03}, "in_r²SCAN+rVV10": {"each_atom's_nearest_in_the_slab_ang": ["Si 2.30, Si 2.31, Ti 2.60"], "heights_over_the_clean_slab's_highest_atom_but_H_ang": [1.63], "largest_move_of_a_slab_atom_but_H_ang": 0.29, "bader_charge_e": -0.58, "atoms'_Hirshfeld_moments_muB": [0.4], "moment_of_the_cell_muB": 0.6, "work_function_eV": 3.62}}, "free_atom's_unpaired_electrons": {"r²SCAN+rVV10": 6.0, "RPBE": 6.0, "PBEsol": 6.0}, "bulk_metal_cohesive_energy_eV": {"r²SCAN+rVV10": 5.99, "RPBE": 5.65, "PBEsol": 7.12}, "clean_slab_in_r²SCAN+rVV10": {"work_function_eV": 3.84}, "other_runs": "Those of the lone adatom, the clean slab and the other references are in this pair's record of two atoms, and each smaller cluster's in its own.", "notes_on_the_results": {"doubts": ["With 1, 2, 3, 4 and 5 Mo a reacted structure lies lower in r²SCAN+rVV10, so the intact ones that the energies use are only metastable."]}, "run_times": ["relaxations with a learned potential, and not DFT, 5 runs (101 atoms): 1 to 21 s each on one shared H100.", "search for a cluster's structures on the learned potential PET-MAD-S v1.6.0 (101 atoms): 845 s on 8 vCPUs (AMD EPYC).", "search for a cluster's structures on the learned potential PET-OMat-S v1.0.0 (101 atoms): 592 s on 8 vCPUs (AMD EPYC).", "r²SCAN+rVV10 points of a first look at a cluster, in the DFT code, 9 runs (101 atoms): 124 to 919 s each on 16 vCPUs (AMD EPYC, Intel Xeon).", "r²SCAN+rVV10 points of a first look at a cluster (first steps chosen on PET-MAD-S v1.6.0, corrected to them), in the DFT code, 10 runs (101 atoms): 178 to 672 s each on 16 vCPUs (AMD EPYC, Intel Xeon).", "r²SCAN+rVV10 points of a first look at a cluster (first steps chosen on PET-OMat-S v1.0.0, corrected to them), in the DFT code, 3 runs (101 atoms): 213 to 347 s each on 16 vCPUs (AMD EPYC, Intel Xeon).", "r²SCAN+rVV10 points that relax a cluster (first steps chosen on PET-OMat-S v1.0.0, corrected to them), in the DFT code (101 atoms): 96 s on 16 vCPUs (AMD EPYC).", "r²SCAN+rVV10 points that relax a cluster (first steps chosen on PET-MAD-S v1.6.0, corrected to them), in the DFT code, 2 runs (101 atoms): 306 to 915 s each on 16 vCPUs (AMD EPYC, Intel Xeon).", "r²SCAN+rVV10 points that relax a cluster (first steps chosen on PET-OMat-S v1.0.0, corrected to them), in the DFT code (101 atoms): 100 s on 8 vCPUs (AMD EPYC).", "r²SCAN+rVV10 points that relax a cluster, with the search for lower states (first steps chosen on PET-OMat-S v1.0.0, corrected to them), in the DFT code, 2 runs (101 atoms): 530 to 745 s each on 32 vCPUs (AMD EPYC, Intel Xeon).", "r²SCAN+rVV10 points that relax a cluster, with the search for lower states (first steps chosen on PET-MAD-S v1.6.0, corrected to them), in the DFT code (101 atoms): 1,014 s on 32 vCPUs (AMD EPYC).", "RPBE points that relax a cluster, with the search for lower states (first steps chosen on PET-OMat-S v1.0.0, corrected to them), in the DFT code, 2 runs (101 atoms): 355 s each on 32 vCPUs (AMD EPYC, Intel Xeon).", "PBEsol points that relax a cluster, with the search for lower states (first steps chosen on PET-OMat-S v1.0.0, corrected to them), in the DFT code, 2 runs (101 atoms): 224 to 370 s each on 32 vCPUs (Intel Xeon).", "r²SCAN+rVV10 single points of a cluster lifted off its slab, with the search for lower states, in the DFT code, 2 runs (5 atoms): 155 to 196 s each on 8 vCPUs (AMD EPYC)."]}